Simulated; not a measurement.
{"formula": "GeTa2O6", "space_group": "Cc", "property": "surface energy and band edges", "of": {"face": "(1 0 0)", "terminations": ["half a plane of Ge, with O at 1.04 Å beneath it as cut", "half a plane of Ge, with O at 1.29 Å beneath it as cut"]}, "method": {"name": "r²SCAN on a slab", "program": "dft"}, "notes": ["The cut leaves half of one plane on each side, and a face that ends in a whole plane can have very different values.", "The slab's two sides differ, so its energy and stress are their means, and any pair of numbers is in the order of the terminations.", "The slab is bare and stoichiometric. A learned potential (PET-OMat) chose its cut.", "The values leave out spin–orbit coupling.", "The remaining notes are on the crystal's structure and ground state.", "The gap in r²SCAN is typically 20 to 30% too narrow, by our tests."], "caution": "Some of these results are doubtful; see the notes after them.", "values": {"mean_surface_energy_J_per_m2": null, "ionisation_energy_eV": null, "electron_affinity_eV": null}, "structure": {"cell": {"a": 16.9, "b": 4.856, "c": 5.547, "beta": 90.03}, "sites": [["Ge", "4a", 0, 0.1912, 0], ["Ta", "4a", 0.1637, 0.2474, 0.3718], ["Ta", "4a", 0.3268, 0.2544, 0.0341], ["O", "4a", 0.0618, 0.0775, 0.2991], ["O", "4a", 0.1348, 0.4578, 0.6354], ["O", "4a", 0.2103, 0.0627, 0.0495], ["O", "4a", 0.2738, 0.436, 0.3448], ["O", "4a", 0.3502, 0.044, 0.7607], ["O", "4a", 0.4235, 0.4244, 0.0804]], "relaxed_in": "r²SCAN", "starting_structure": "a guess, made by putting other elements into another crystal's structure, and relaxing or resizing it with learned potentials", "slab": {"atoms": 54, "thickness_A": 25.4, "surface_cell": {"a": 4.86, "b": 5.55, "gamma": 90.0}}}, "ground_state": {"method": "r²SCAN", "program": "dft", "energy_above_hull_meV_per_atom": 18, "magnetic_order": "none"}, "notes_on_the_results": {"notes": ["As cut, the slab has an electric field inside, from a polar cut or from charge that passes between its sides, and it wasn't relaxed. Another termination of this face needn't have one. Such a field tilts a slab's levels, and makes its energy depend on its thickness. So its figures are unreliable, and none is given as a value.", "The cut breaks 11.1 Ge–O (1.88 to 2.04 Å) bonds per nm², besides 3.7 Ge–O (2.72 Å) contacts, for the two new faces together."], "on_the_method": {"known_error": "None applies, since it gives no value."}}, "run_times": {"this_property": ["The learned potential PET-OMat, first guess at the structure, which DFT may not use (18 atoms): 12 s on 4 vCPUs (Intel Xeon).", "The learned potential PET-OMat, screening and relaxations of candidate slabs, 2 runs: 6.0 min (at most 200 atoms, 1 face) and 8.3 min (at most 128 atoms, 14 faces) on 16 vCPUs (AMD EPYC).", "r²SCAN single point, 3 runs: from 35 s (54 atoms, 20 k-points, cell with vacuum) to 3.4 min (54 atoms, 120 k-points, cell with vacuum) on 16 vCPUs (AMD EPYC), summing to 5.3 min.", "r²SCAN single point (18 atoms, 60 k-points): 23 s on 4 vCPUs (AMD EPYC).", "r²SCAN single point with band energies (18 atoms, 36 k-points, bands at 1 k-point): 16 s on 4 vCPUs (AMD EPYC).", "HSE06 single point with band energies (18 atoms, 36 k-points, bands at 3 k-points): 33 s on 16 vCPUs (AMD EPYC).", "Together these used 5.4 vCPU-hours."]}}